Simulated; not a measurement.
{"formula": "Y5NbRu6", "space_group": "Immm", "property": "plasma frequency and Fermi velocity", "method": {"name": "r²SCAN", "program": "The DFT code and BoltzTraP2 26.3.1", "known_error": "In our tests on 28 metals, its plasma frequencies missed the measured ones by 13% in the median and were mostly too high, most of all in the magnets Fe and FeSn, at 1.7 and 2.6 times the measured."}, "notes": ["BoltzTraP2 interpolated the bands from 2800 irreducible k-points. The sums over the Fermi surface are at 300 K, without spin–orbit coupling. The plasma frequency is Drude's, unscreened. All electrons are taken to have one mean free path λ, which isn't calculated. Correlations that make electrons heavier are left out."], "structure": {"cell": {"a": 4.74, "b": 6.735, "c": 14.16}, "sites": [["Y", "2a", 0, 0, 0], ["Y", "4i", 0, 0, 0.3323], ["Y", "4j", 0.5, 0, 0.1653], ["Nb", "2d", 0.5, 0, 0.5], ["Ru", "4h", 0, 0.2283, 0.5], ["Ru", "8l", 0, 0.2629, 0.1566]], "relaxed_in": "r²SCAN", "starting_structure": "a guess, made by putting other elements into another crystal's structure, and relaxing or resizing it with learned potentials"}, "values": {"plasma_frequency_eV": 5.29, "rms_fermi_velocity_1e5_m_per_s": 6.24, "resistivity_times_mean_free_path_1e-16_ohm_m2": 11.5, "lowest_plasma_frequency_eV": 4.87, "highest_plasma_frequency_eV": 5.81, "resistivity_times_mean_free_path_along_best_axis_1e-16_ohm_m2": 9.74, "resistivity_times_mean_free_path_along_worst_axis_1e-16_ohm_m2": 13.3}, "ground_state": {"method": "r²SCAN", "program": "dft", "energy_above_hull_meV_per_atom": 24, "magnetic_order": "none"}, "notes_on_the_results": {"notes": ["The plasma frequency is 5.81 eV along b, 5.14 along c and 4.87 along a, with a root mean square of 5.29. On their own k-mesh, these sums have 0.52 states per eV and atom at the Fermi level.", "The resistivity times λ is 9.74 × 10⁻¹⁶ Ω m² along b, 12.1 along c and 13.3 along a, with a harmonic mean of 11.5."]}, "run_times": {"this_property": ["r²SCAN single point with band energies, 12 runs (12 atoms, 192 k-points): from 9 s (bands at 65 k-points) to 32 s (bands at 934 k-points) on 16 vCPUs, summing to 4.7 min.", "BoltzTraP2, band interpolation and Boltzmann transport, 5 runs (12 atoms): from 5 s (8 bands, 65 irreducible k-points) to 55 s (9 bands, 2,800 irreducible k-points) on 4 vCPUs (AMD EPYC), summing to 88 s.", "Together these used 82 vCPU-minutes."]}}